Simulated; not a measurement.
{"property": "cleavage", "host": "AlSb", "host_structure": "zinc-blende", "plane": "(1 0 0)", "series": ["The cleavage of zinc-blende AlSb", "The cleavage of zinc-blende crystals on (1 0 0)"], "definition": "The work of separation is the energy to part the crystal at a cut, per unit area, and so is the sum of the two new faces' energies. The rigid one moves the two sides apart with no atom relaxed, and the traction is its slope with the opening. The cut is the one with the lowest relaxed work that was found in the plane's own cell, and the lowest work also counts any wider cell that was searched. Griffith's toughness is the stress intensity at which a sharp mode-I crack on this plane releases the lowest work, by anisotropic elasticity in plane strain. It is given as a range over the directions of the crack's front. It leaves out lattice trapping and plastic flow, so a ductile metal's real toughness is far higher. The z axis is the plane's normal, so a slab's upper face is (1 0 0).", "method": "r²SCAN in VASP 6.6.1 (a patched build), on 12 atoms that are 18.5 Å thick, in a cell of 4.37 × 4.37 Å, with about 12.5 Å of vacuum once they're apart. The learned potential PET-MAD ranked 1 cut of the plane's own cell, and searched the lowest for other forms, in 58 relaxations from shakes and bursts of heat. It searched 3 doubled cells and the 2×2 one likewise, for reconstructions and stepped cuts, in 6298 more. r²SCAN then relaxed the starts that are listed, and every value and structure here is DFT's. No atom was added or removed, and a reconstruction of a longer period would be missed. Proposed forms in which a layer peels off were left out, since in a metastable crystal they begin another phase. So were clean faces on which the search's heat or hard shakes had put an atom on another element's site, or sunk one metal below another, which takes diffusion. The slab's middle, with 4 of its atoms, was held as in the crystal. The rest was relaxed on 32 k-points, and the energy is on 72 k-points, with Gaussian smearing of 0.1 eV and, where its faces differ, a dipole correction. A relaxation had that only if the slab has a gap and its two vacuum levels differ by over 1 eV. The closed cell has the same points in the plane, and its cut was opened by lengthening its third vector, with fewer points along that as it opens. All values are from plane waves to 600 eV and the PAW datasets Al and Sb_d_GW. Stresses were corrected for the basis's Pulay stress. Moments, parallel on each face, were tried on the atoms that lose bonds, in the rigid cut and in any low slab with a gap under 0.6 eV. A magnetic state is given if it's over 4 meV lower, so where moments are just setting in, a traction can be too high by a few per cent of the peak. PBEsol and r²SCAN+rVV10 repeated the key energies, and the traction at r²SCAN's peak, as single points on its structures, strained to their own lattices, but for r²SCAN+rVV10, which is on r²SCAN's. HSE06 repeated the relaxed work on the unstrained structures and 16 k-points, with r²SCAN's change to the finer mesh added. The other functionals had the starting moments of r²SCAN's magnetic states, and tried no others. Bader's charges are from critic2. Neighbours are listed out to 3.26 Å, or to 1.22 times the nearest one's distance if that is more, and gaps are those on the k-mesh. There is no spin–orbit coupling, zero-point motion or temperature.", "known_errors": "On the cases calculated so far, the main method missed its check against published measurements, most of them taken from abstracts or at second hand: Griffith's toughness was off by 31% (0.18 MPa√m) at the median of 37 measured planes of brittle crystals, and too low in 25, and the order was right in 92% of the pairs whose measurements differ by over 30%. The plane of lowest toughness was one that is seen to cleave most readily in 36 of 47 crystals. In a sample of planes, a finer k-mesh or a thicker slab moved the work by under 1%, but by 3% where a face reconstructs deeply. Single points in a second code, our DFT code, on the same structures gave most works within 2%, and all within about 4%. With dispersion a slab still attracts its images: twice the vacuum raised such functionals' works by up to 0.013 J/m², which is 3% of a layered crystal's. A harder search of the wider cells was then added wherever a wider form competes, except in metallic elements, but such a plane may have a still lower one. The traction is that of the cut of the lowest rigid work, and on the learned potential another cut's peak is over 10% lower in 4% of planes.", "doubts": ["Some of these results are doubtful; see the notes after them."], "rigid_work_of_separation_J_per_m2": {"r2SCAN": 3.16, "PBEsol": 3.05, "r2SCAN+rVV10": 3.36}, "relaxed_work_of_separation_J_per_m2": {"r2SCAN": 2.83, "PBEsol": 2.48, "r2SCAN+rVV10": 3.02, "HSE06": 2.85}, "relaxed_work_of_separation_in_a_wider_cell_J_per_m2": {"r2SCAN": 1.76, "PBEsol": 1.605, "r2SCAN+rVV10": 1.963, "HSE06": 1.699}, "agreement_on_the_lowest_work": "The methods span 0.358 J/m², or 20% of their mean size.", "peak_traction_GPa": {"r2SCAN": 20.7, "PBEsol": 19.0, "r2SCAN+rVV10": 21.0}, "agreement_on_the_traction": "The methods span 2 GPa, or 10% of their mean size.", "opening_at_the_peak_r2SCAN_ang": 0.8, "Griffith_toughness_r2SCAN_MPa_sqrt_m": [0.38, 0.387], "stiffness_along_the_normal_r2SCAN_GPa": 86, "cut": {"bonds_broken_in_the_cell": "2 Al–Sb of 2.67 Å", "outermost_atoms": "1 Al on the upper face and 1 Sb on the lower", "gap_between_its_atomic_planes_ang": 1.54, "bonds_broken_per_nm2": 10.5, "rigid_work_per_broken_bond_r2SCAN_eV": 1.88}, "perfect_crystal_r2SCAN": {"space_group": "F-43m (216)", "conventional_cell_to_which_the_indices_refer": {"a_ang": 6.176}, "gap_eV": 1.5, "atoms": [{"element": "Sb", "neighbours_ang": "4 Al at 2.674", "bader_charge_e": -1.74}, {"element": "Al", "neighbours_ang": "4 Sb at 2.674", "bader_charge_e": 1.74}]}, "rigid_opening_r2SCAN": {"columns": ["opening_ang", "energy_J_per_m2", "traction_GPa", "gap_eV", "largest_moment_muB"], "rows": ["0 | 0.0 | 0.0 | 1.5 | –", "0.15 | 0.051 | 6.52 | 1.4 | –", "0.3 | 0.19 | 11.9 | 1.2 | –", "0.45 | 0.401 | 16.0 | 0.94 | –", "0.6 | 0.664 | 18.8 | 0.63 | –", "0.8 | 1.064 | 20.7 | 0.12 | –", "1.05 | 1.568 | 18.7 | 0.0 | –", "1.4 | 2.132 | 13.0 | 0.0 | –", "1.9 | 2.616 | 6.8 | 0.0 | 0.14", "2.6 | 2.923 | 2.51 | 0.0 | 0.19", "3.6 | 3.065 | 0.71 | 0.0 | 0.21", "apart | 3.158 | – | 0.0 | 0.18"]}, "starts_on_the_coarser_mesh_r2SCAN": [{"start": "the rigid cut", "work_J_per_m2": 3.18}, {"start": "the potential's lowest", "work_J_per_m2": 2.83, "ended": "as the one given"}, {"start": "a trial of moments", "work_J_per_m2": 3.13}, {"start": "a shake of the best", "work_J_per_m2": 2.83}, {"start": "the potential's lowest", "cells": 2, "cut": "another, which is stepped", "work_J_per_m2": 1.76, "ended": "as the one given"}, {"start": "the potential's lowest", "cells": 4, "cut": "another, which is stepped", "work_J_per_m2": 1.82}, {"start": "a trial of moments", "cells": 4, "cut": "another, which is stepped", "work_J_per_m2": 1.81}, {"start": "the potential's lowest", "cells": 2, "work_J_per_m2": 2.0}, {"start": "a trial of moments", "cells": 2, "work_J_per_m2": 1.96}, {"start": "a shake of the best", "cells": 2, "cut": "another, which is stepped", "work_J_per_m2": 1.76}], "relaxed_slab_r2SCAN": {"slab_gap_eV": 0.0, "work_function_eV": {"upper_face": 4.2, "lower_face": 5.79}, "outermost_atoms_of_the_upper_face": [{"element": "Sb", "depth_ang": 0.0, "moved_outwards_ang": 0.23, "moved_sideways_ang": 0.04, "neighbours_ang": "1 Al at 2.740, 2 Al at 2.818, 1 Al at 2.846", "bader_charge_e": -1.25}, {"element": "Al", "depth_ang": 0.04, "moved_outwards_ang": -1.36, "moved_sideways_ang": 1.74, "neighbours_ang": "2 Al at 2.805, 2 Sb at 2.818, 1 Sb at 3.292, 2 Sb at 3.384", "bader_charge_e": 0.69}, {"element": "Al", "depth_ang": 1.74, "moved_outwards_ang": 0.03, "moved_sideways_ang": 0.03, "neighbours_ang": "2 Sb at 2.687, 1 Sb at 2.740, 2 Al at 2.805, 1 Sb at 2.846", "bader_charge_e": 1.42}], "outermost_atoms_of_the_lower_face": [{"element": "Sb", "depth_ang": 0.0, "moved_outwards_ang": 0.01, "moved_sideways_ang": 0.01, "neighbours_ang": "2 Al at 2.670", "bader_charge_e": -0.9}, {"element": "Al", "depth_ang": 1.54, "moved_outwards_ang": 0.02, "moved_sideways_ang": 0.0, "neighbours_ang": "2 Sb at 2.670, 2 Sb at 2.693", "bader_charge_e": 1.66}], "structure": {"cell_ang": [[4.367, 0.0, 0.0], [0.0, 4.367, 0.0], [0.0, 0.0, 29.5]], "atoms_ang": ["Sb -2.176 0.000 6.239", "Al 2.185 2.183 7.775", "Sb 0.002 2.183 9.352", "Al 4.367 4.367 10.865", "Sb 2.183 4.367 12.426", "Al 6.550 6.550 13.970", "Sb 4.367 6.550 15.514", "Al 8.734 8.734 17.057", "Sb 6.546 8.734 18.608", "Al 10.945 10.917 20.173", "Sb 8.694 10.917 21.915", "Al 14.843 13.101 21.871"]}}, "slab_in_the_wider_cell_r2SCAN": {"cell": "6.18 × 6.18 Å", "sort": "a stepped cut, which shares the atoms otherwise between the sides", "slab_gap_eV": 0.97, "ionisation_energy_of_the_highest_filled_level_which_may_be_a_surface_state_eV": 5.14, "outermost_atoms_of_either_face": [{"element": "Sb", "depth_ang": 0.0, "neighbours_ang": "1 Al at 2.513, 2 Al at 2.750", "bader_charge_e": -1.44}, {"element": "Al", "depth_ang": 0.23, "neighbours_ang": "2 Sb at 2.513", "bader_charge_e": 1.39}, {"element": "Al", "depth_ang": 1.64, "neighbours_ang": "2 Sb at 2.695, 2 Sb at 2.750", "bader_charge_e": 1.62}], "structure": {"cell_ang": [[4.367, -4.367, 0.0], [4.367, 4.367, 0.0], [0.0, 0.0, 31.0]], "atoms_ang": ["Sb -4.686 -2.181 7.660", "Sb 0.319 -2.181 7.660", "Al -2.183 -2.181 7.892", "Al 0.000 -4.364 9.300", "Sb -6.550 -4.378 10.880", "Sb -2.183 -4.350 10.880", "Al -4.367 -4.364 9.300", "Al -2.183 -6.548 12.417", "Sb -8.734 -6.548 13.969", "Sb -4.367 -6.548 13.969", "Al -6.550 -6.548 12.433", "Al -4.367 -8.731 15.513", "Sb -10.917 -8.731 17.057", "Sb -6.550 -8.731 17.057", "Al -8.734 -8.731 15.513", "Al -6.550 -10.915 18.594", "Sb -13.114 -10.915 20.146", "Sb -8.720 -10.915 20.146", "Al -10.917 -10.915 18.610", "Al -8.734 -13.098 21.726", "Sb -15.284 -13.417 23.367", "Sb -10.917 -12.779 23.367", "Al -13.100 -13.098 21.726", "Al -10.917 -15.281 23.135"]}}, "notes_on_the_results": {"doubts": ["The narrow slab relaxed without the dipole correction, though its faces' levels differ by 1.6 eV. With it its ions would move a little, and those levels with them.", "Even in the plane's own cell, the clean faces are a reconstruction that the search found, and which may need heat to form. Relaxed as they were cut, their work without spin is 0.35 J/m², or 12%, higher.", "The cut's two faces differ, and charge or a field can pass between them through so thin a slab. The work may then depend on its thickness. The rigid cut has no gap, as is usual for a polar cut, whose work may be much lower with a stepped cut in a larger cell than was searched."]}, "run_times": ["r²SCAN relaxation of the crystal, in VASP (2 atoms): 251 s on 16 vCPUs (AMD EPYC).", "a search of cuts and their faces on the learned potential PET-MAD (12 atoms): 115 s on 16 vCPUs (AMD EPYC).", "r²SCAN relaxation of a slab, in VASP, 8 runs (12 to 24 atoms): 412 to 5,533 s each on 16 vCPUs (AMD EPYC, Intel Xeon).", "r²SCAN trial of moments, in VASP, 3 runs (12 to 24 atoms): 393 to 2,507 s each on 16 vCPUs (AMD EPYC).", "r²SCAN relaxation of a slab, from a shake, in VASP, 2 runs (12 to 24 atoms): 767 to 3,177 s each on 16 vCPUs (AMD EPYC).", "r²SCAN single point of the closed cell, in VASP, 2 runs (12 atoms): 78 to 200 s each on 16 vCPUs (AMD EPYC, Intel Xeon).", "r²SCAN single point of a slab, in VASP, 7 runs (12 to 24 atoms): 197 to 1,414 s each on 16 vCPUs (AMD EPYC, Intel Xeon).", "r²SCAN single point of a partly opened cut, in VASP, 10 runs (12 atoms): 358 to 1,227 s each on 16 vCPUs (AMD EPYC).", "PBEsol relaxation of the crystal, in VASP (2 atoms): 19 s on 16 vCPUs (AMD EPYC).", "PBEsol single point of the closed cell, in VASP (12 atoms): 102 s on 16 vCPUs (AMD EPYC).", "PBEsol single point of a slab, in VASP, 5 runs (12 to 24 atoms): 128 to 814 s each on 16 vCPUs (AMD EPYC).", "PBEsol single point of a partly opened cut, in VASP (12 atoms): 145 s on 16 vCPUs (AMD EPYC).", "r²SCAN+rVV10 single point of the closed cell, in VASP (12 atoms): 168 s on 16 vCPUs (AMD EPYC).", "r²SCAN+rVV10 single point of a slab, in VASP, 4 runs (12 to 24 atoms): 426 to 1,364 s each on 16 vCPUs (AMD EPYC, Intel Xeon).", "r²SCAN+rVV10 single point of a partly opened cut, in VASP (12 atoms): 345 s on 16 vCPUs (Intel Xeon).", "HSE06 single point of the closed cell, in VASP (12 atoms): 1,747 s on 32 vCPUs (AMD EPYC).", "HSE06 single point of a slab, in VASP, 3 runs (12 to 24 atoms): 4,303 to 8,238 s each on 32 vCPUs (AMD EPYC).", "a search of faces in a wider cell on the learned potential PET-MAD, 8 runs (24 to 48 atoms): 557 to 8,377 s each on 16 vCPUs (AMD EPYC, Intel Xeon).", "r²SCAN relaxation of a slab, in VASP, 6 runs (48 atoms): 2,413 to 12,971 s each on 32 vCPUs (AMD EPYC).", "r²SCAN trial of moments, in VASP (48 atoms): 5,934 s on 32 vCPUs (Intel Xeon).", "r²SCAN phonons and stiffness of the unstrained crystal, in VASP (32 atoms): 3,959 s on 32 vCPUs (Intel Xeon)."]}